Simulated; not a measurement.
{"formula": "FrZn2F6", "space_group": "P-31m", "property": "magnetocrystalline anisotropy and orbital moments", "method": {"name": "r²SCAN with spin–orbit coupling, by second variation with a local stand-in for r²SCAN's exchange–correlation kernel in the spins' response", "program": "dft", "known_error": "On 20 ferromagnetic metals in our tests, given their measured structures and orders, it had the measured easy direction for 15 and the anisotropy constant within a factor of two for 10, but another order can reverse its sign."}, "notes": ["These values belong to the calculated collinear order, which may well not be the real one, and another order would have others.", "The finest k-mesh has 2,352 points, with 98 empty bands and a smearing of 0.1 eV.", "The remaining notes are on the crystal's structure and ground state.", "Nearly all the compounds of Fr from which the hull is built are copies of like elements' compounds, so a missing competing phase is likelier than usual.", "Without a U, r²SCAN can turn an insulating oxide or halide with moments into a metal.", "r²SCAN can give a metal moments that are too large, or that the real one lacks, and can choose the wrong order."], "caution": "The crystal's structure or ground state is in some doubt; see the notes after the results.", "values": {"anisotropy_constant_MJ_per_m3": null}, "structure": {"cell": {"a": 5.318, "c": 6.684}, "sites": [["Fr", "1a", 0, 0, 0], ["Zn", "2d", "1/3", "2/3", 0.5], ["F", "6k", 0.3956, 0, 0.3329]], "relaxed_in": "r²SCAN", "starting_structure": "a guess, made by putting other elements into another crystal's structure, with its cell estimated from like compounds, by learned potentials and a fit to DFT's volumes"}, "ground_state": {"method": "r²SCAN", "program": "dft", "energy_above_hull_meV_per_atom": 21, "magnetic_order": "ferromagnetic", "kind_of_order_is_decided_in_this_method": false}, "notes_on_the_results": {"notes": ["None of the figures below is given as a value, since it is an oxide or a halide that comes out as a metal, which is often false and then spoils the anisotropy.", "Spin–orbit coupling is added to the collinear state by second variation. In r²SCAN the spin moments within atomic spheres are Zn 0.16, F 0.12 μB. The net spin moment gives μ₀M = 0.07 T.", "The spins come out lying in the plane at right angles to c. Along c they cost 0.163 meV per magnetic atom more, so K = −0.319 MJ/m³, to within about 0.005 from the k-points and their smearing.", "Orbital moments within atomic spheres, in second variation, with the spins along c and then along [1 −1 0], and positive where parallel to the atom's spin: Zn 0.015 and 0.015; F −0.001 and −0.002 μB.", "The remaining notes are on the crystal's structure and ground state.", "The magnetic order is undecided, since the lowest states are too close to rank with confidence.", "The Zn ions lie on a symmetry axis and, by a rough count from the net moment, may have their d level partly filled. Uniform strains that split it led to no clearly lower state, but no run started from a Jahn–Teller distortion that alternates from ion to ion. So r²SCAN could have missed a gap that needs such a distortion, or an order of the orbitals or charges."]}, "run_times": {"this_property": ["r²SCAN single point with force-theorem magnetic anisotropy, 2 runs (9 atoms, 294 k-points, spin-polarised): 17 s and 2.1 min (2,352-point k-mesh for the non-self-consistent bands) on 16 vCPUs (Intel Xeon).", "pymatgen, Ewald sums of magnetic dipoles: 1 s on 4 vCPUs (Intel Xeon).", "Together these used 38 vCPU-minutes."]}}